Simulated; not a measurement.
{"series": "Cu at the grain boundaries of Rh (fcc)", "what_changes": "the boundary", "about": "These values are gathered from the members' own records, and the series may have further members that aren't given here. A pair of members is compared in the methods that have both. The methods disagree on it if two put it in opposite orders, each by more than any stated margin, and it's otherwise too close to tell if one is within that margin. Signs are counted likewise. A percentage is null where the mean size is within the margin. Agreement between methods doesn't show that they're right.", "quantities": [{"quantity": "segregation energy, in eV: the guest's lowest form at the boundary less its lowest in the bulk, so negative where it's bound", "methods_and_checks": ["r²SCAN relaxations, from a learned potential's search, with the other methods as single points on those structures, scaled to their own lattices. They're at 0 K, with one guest in a small periodic cell. In our tests on 14 cases in metals, twice the area moved the lowest segregation energy by 0.04 eV on average (6% of the mean size, and at most 0.20 eV), and the change in the work of separation by 0.05 eV on average (5% of the mean size, and at most 0.39 eV). Harder searches on other potentials found a form over 0.05 eV lower, in the bulk or at the boundary, in none of 40 random cases, and on the faces in 1 of 40. This sort missed its lab check, of segregation energies in metals. Differences between guests' enthalpies in one metal were off by 0.43 eV, or 139% of their measured size. The median of three of our higher-energy boundaries stood for a polycrystal. Ours is the lowest site's energy at 0 K, while a measurement is made hot, and averages over many sites."], "members": [{"member": "Σ3 (111)[1-10] symmetric tilt boundary", "r²SCAN": -0.11, "PBEsol": -0.11, "RPBE": -0.09}, {"member": "Σ11 (113)[1-10] symmetric tilt boundary", "r²SCAN": -0.13, "PBEsol": -0.15, "RPBE": -0.12}, {"member": "Σ3 (112)[1-10] symmetric tilt boundary", "r²SCAN": -0.15, "PBEsol": -0.17, "RPBE": -0.12}, {"member": "Σ9 (221)[1-10] symmetric tilt boundary", "r²SCAN": -0.13, "PBEsol": -0.13, "RPBE": -0.11}, {"member": "Σ5 (001) twist boundary", "r²SCAN": -0.21, "PBEsol": -0.24, "RPBE": -0.2}, {"member": "Σ9 (114)[1-10] symmetric tilt boundary", "r²SCAN": -0.25, "PBEsol": -0.26, "RPBE": -0.22}, {"member": "Σ7 (321)[-111] symmetric tilt boundary", "r²SCAN": -0.19, "PBEsol": -0.26, "RPBE": -0.18}, {"member": "Σ5 (210)[001] symmetric tilt boundary", "r²SCAN": -0.21, "PBEsol": -0.27, "RPBE": -0.2}, {"member": "Σ5 (310)[001] symmetric tilt boundary", "r²SCAN": -0.17, "PBEsol": -0.21, "RPBE": -0.15}], "agreement": {"margin": 0.05, "all methods": {"on_each_member's_sign": {"agree": 9, "disagree": 0}, "on_each_pair's_order": {"agree": 16, "disagree": 0, "too_close_to_tell": 20}}, "PBEsol against r²SCAN": {"on_each_member's_sign": {"agree": 9, "disagree": 0}, "on_each_pair's_order": {"agree": 16, "disagree": 0, "too_close_to_tell": 20}, "mean_difference": -0.0278, "mean_absolute_difference_as_percent_of_the_mean_size": 16.1, "mean_absolute_difference_in_changes_between_members_as_percent_of_their_mean_size": 53.0}, "RPBE against r²SCAN": {"on_each_member's_sign": {"agree": 9, "disagree": 0}, "on_each_pair's_order": {"agree": 17, "disagree": 0, "too_close_to_tell": 19}, "mean_difference": 0.0178, "mean_absolute_difference_as_percent_of_the_mean_size": 10.3, "mean_absolute_difference_in_changes_between_members_as_percent_of_their_mean_size": 17.0}}}, {"quantity": "change in the ideal work of separation, in eV for each guest, when the boundary is parted into two free faces, with the guest in its lowest form on or just under either face", "methods_and_checks": ["r²SCAN relaxations, from a learned potential's search, with the other methods as single points on those structures, scaled to their own lattices. They're at 0 K, with one guest in a small periodic cell. In our tests on 14 cases in metals, twice the area moved the lowest segregation energy by 0.04 eV on average (6% of the mean size, and at most 0.20 eV), and the change in the work of separation by 0.05 eV on average (5% of the mean size, and at most 0.39 eV). Harder searches on other potentials found a form over 0.05 eV lower, in the bulk or at the boundary, in none of 40 random cases, and on the faces in 1 of 40. This sort passed its lab check, of the sign of a guest's effect on cohesion in metals. Most of those measurements are loose, and the size of the change is unchecked."], "members": [{"member": "Σ3 (111)[1-10] symmetric tilt boundary", "note": "In r²SCAN, on the faces, the cell without the guest is magnetic, which may be an artefact.", "r²SCAN": -0.26, "PBEsol": -0.29, "RPBE": -0.27}, {"member": "Σ11 (113)[1-10] symmetric tilt boundary", "r²SCAN": -0.42, "PBEsol": -0.5, "RPBE": -0.43}, {"member": "Σ3 (112)[1-10] symmetric tilt boundary", "r²SCAN": -0.45, "PBEsol": -0.53, "RPBE": -0.47}, {"member": "Σ9 (221)[1-10] symmetric tilt boundary", "note": "In r²SCAN, on the faces, the cell without the guest is magnetic, which may be an artefact.", "r²SCAN": -0.46, "PBEsol": -0.57, "RPBE": -0.48}, {"member": "Σ5 (001) twist boundary", "r²SCAN": -0.3, "PBEsol": -0.32, "RPBE": -0.3}, {"member": "Σ9 (114)[1-10] symmetric tilt boundary", "note": "In r²SCAN, on the faces, the cell without the guest is magnetic, which may be an artefact. So its faces are metastable, and the value of a guest that disturbs them is unsure by up to about 0.5 eV.", "r²SCAN": -0.39, "PBEsol": -0.46, "RPBE": -0.41}, {"member": "Σ7 (321)[-111] symmetric tilt boundary", "note": "In r²SCAN, on the faces, the cell without the guest is magnetic, which may be an artefact.", "r²SCAN": -0.54, "PBEsol": -0.62, "RPBE": -0.57}, {"member": "Σ5 (210)[001] symmetric tilt boundary", "note": "In r²SCAN, on the faces, the cell without the guest is magnetic, which may be an artefact.", "r²SCAN": -0.55, "PBEsol": -0.62, "RPBE": -0.55}, {"member": "Σ5 (310)[001] symmetric tilt boundary", "r²SCAN": -0.58, "PBEsol": -0.65, "RPBE": -0.58}], "agreement": {"margin": 0.05, "all methods": {"on_each_member's_sign": {"agree": 9, "disagree": 0}, "on_each_pair's_order": {"agree": 26, "disagree": 0, "too_close_to_tell": 10}}, "PBEsol against r²SCAN": {"on_each_member's_sign": {"agree": 9, "disagree": 0}, "on_each_pair's_order": {"agree": 26, "disagree": 0, "too_close_to_tell": 10}, "mean_difference": -0.0678, "mean_absolute_difference_as_percent_of_the_mean_size": 15.4, "mean_absolute_difference_in_changes_between_members_as_percent_of_their_mean_size": 22.8}, "RPBE against r²SCAN": {"on_each_member's_sign": {"agree": 9, "disagree": 0}, "on_each_pair's_order": {"agree": 28, "disagree": 0, "too_close_to_tell": 8}, "mean_difference": -0.0122, "mean_absolute_difference_as_percent_of_the_mean_size": 2.8, "mean_absolute_difference_in_changes_between_members_as_percent_of_their_mean_size": 9.7}}}]}